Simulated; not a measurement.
{"material": "Fd-3m LuRh₂(110) on Fd-3m La₂Hf₂O₇(110)", "family": "metals on semiconductors and insulators", "design": {"substrate": "La2Hf2O7", "film": "LuRh2", "fit": 1}, "method": "One abrupt interface between two stoichiometric slabs in vacuum, at 0 K, with the film strained to the substrate. Indices are on the axes of each space group's standard setting. Each crystal was relaxed beforehand in r²SCAN+rVV10 in VASP. The learned potential PET-MAD ranked its faces and endings, and with D3 chose the arrangement, and but for magnetic metals and some other magnets set the film's thinning and inner displacements and each slab's far face, which DFT holds as they are. r²SCAN+rVV10 in our DFT code (PAW, 480 eV, dipole correction) relaxed up to 6 Å on each side of the interface, and the same atoms of each slab alone, for up to three pairs of endings. The values are those of the pair with the highest work of separation less the cost of its two cuts, which is the potential's less what the bare slabs gain in DFT. Band edges are those of the unstrained bulk crystals in HSE06, plus any spin–orbit shift from r²SCAN in VASP, lined up by the atoms' potentials in each slab's middle, and followed to the interface along any field there.", "check_against_measurements": {"summary": "The barriers were compared with published measurements on 249 pairs, whatever face was measured and with a pair's two barriers related by its measured gap, and were 0.45 eV off for electrons and 0.53 for holes (root mean square), with the largest misses on wide gaps. Their differences between two substrates under one metal beat predicting none, though for electrons only narrowly without the gaps of over 5 eV, but those between two metals on one substrate didn't: they were 0.44 eV off against 0.38, though 70% of those measured at 0.2 eV or more had the right sign. The works were compared with those of 62 pairs, mostly from liquid drops on ceramics or glass and then raised by 28% (the median by which the solid metals' calculated surface energies exceed their liquids' measured surface tensions), and were 0.76 J/m² too high on average, most of all on nitrides, SiC and diamond, and their differences were worse than predicting none (1.04 against 0.54 J/m²). The dipole is unchecked. Where two metals' barriers were calculated to differ by 0.65 eV or more, the measured difference was typically a third of that, so a ranking of metals is the calculation's, and may not hold in real contacts. The 25 electron barriers that were calculated at 0.6 eV or less, with 1.5 eV or more for holes, were 0.5 eV too low on average. About a fifth of the library was added after this comparison: most of its magnets, ordered alloys and semimetals, every crystal of over 24 atoms, and those with Pr, Nd or a noble gas. Eleven electron barriers with those metals, seven of them Cr's, were then 0.77 eV off, or 0.43 without Cr on BN, which was 2.2 eV too low. Three more were stopped unfinished.", "properties": {"electron barrier": {"bar": "missed, with an error in a change of substrate of 0.63 eV, against a bar of 0.40 and 1.31 for predicting no change", "least_change_taken_as_resolved": "0.65 eV"}, "hole barrier": {"bar": "missed, with an error in a change of substrate of 0.80 eV, against a bar of 0.40 and 1.71 for predicting no change", "least_change_taken_as_resolved": "0.8 eV"}}, "failed": {"a barrier's change between two metals on one substrate": "an error of 0.44 eV, against a bar of 0.40 and 0.38 for predicting no change", "work of separation": "an error in a change of 1.04 J/m², against a bar of 0.45 and 0.54 for predicting no change"}}, "warnings": ["The 4f electrons of Lu are held in the core, as for a trivalent atom, by pslibrary's PAW files with an added f projector that was set by agreement with VASP.", "Nothing tests whether the two crystals would react, or whether this interface could be grown. Other faces, endings or oxygen contents can give very different values."], "caution": "Some of these results are doubtful; see the notes after them.", "substrate": {"formula": "La2Hf2O7", "space_group": "Fd-3m", "lattice_lengths_A": [10.736, 10.736, 10.736], "face": "(110)", "cells_in_the_ending": 1, "outer_planes_before_relaxing": "O₂, LaHf at 0.3 Å, O₂ at 0.7 Å, La₂Hf₂O₆ at 2.2 Å", "hse06_gap_eV": 5.9, "r2scan_rvv10_gap_without_spin_orbit_coupling_eV": 4.76, "spin_orbit_coupling_included": true, "bare_ionisation_energy_eV": 6.66, "bare_electron_affinity_eV": 0.76}, "film": {"formula": "LuRh2", "space_group": "Fd-3m", "lattice_lengths_A": [7.389, 7.389, 7.389], "face": "(110)", "cells_in_the_ending": 1, "outer_planes_before_relaxing": "Rh, Lu₂Rh₂ at 1.3 Å, Rh₂ at 2.6 Å", "note": "The lattice lengths are the unstrained crystal's, and the bare levels the strained film's.", "bare_work_function_eV": 4.12}, "fit": "2 cells of LuRh₂(110) on 1 of La₂Hf₂O₇(110), with [001] along [1-10], in 81.5 Å² and 170 atoms; the film is strained by +2.7% and +2.7% in the plane and −2.0% along its normal", "values": {"electron_barrier_eV": 2.17, "hole_barrier_eV": 3.74, "work_of_separation_J_per_m2": 1.43, "shortest_distance_across_A": 2.1, "interface_dipole_eV": 1.2}, "standard_errors": {}, "definitions": {"electron_barrier_eV": "The substrate's conduction edge less the Fermi level.", "hole_barrier_eV": "The Fermi level less the substrate's valence edge.", "work_of_separation_J_per_m2": "The energy to part the interface into two relaxed slabs, with the film still strained.", "shortest_distance_across_A": "The shortest distance between an atom of the substrate and one of the film.", "interface_dipole_eV": "How far joining raises the film's levels against the substrate's, from where a common vacuum level puts them."}, "search": ["the learned potential PET-MAD, with D3's dispersion, relaxed 30 placings of 3 pairs of endings, and has a work of separation of 1.34 J/m² for this one", "La₂Hf₂O₇ ends, before relaxing and in one cell of its face, in O₂, LaHf at 0.3 Å, O₂ at 0.7 Å, La₂Hf₂O₆ at 2.2 Å", "LuRh₂ ends, before relaxing and in one cell of its face, in Rh, Lu₂Rh₂ at 1.3 Å, Rh₂ at 2.6 Å"], "other_endings": ["in the same DFT with LuRh₂ ending in Rh₂, Lu₂Rh₂ at 1.3 Å, Rh₂ at 2.6 Å, which ranks 0.13 J/m² behind: electron barrier 2.31 eV, hole barrier 3.59 eV, dipole +1.24 eV and work of separation 1.32 J/m² (its joined cell's furthest atom, of Lu, moved 0.91 Å)", "in the same DFT with LuRh₂ ending in Lu₂Rh₂, Rh₂ at 1.3 Å, Lu₂Rh₂ at 2.6 Å, which ranks 0.21 J/m² behind: electron barrier 1.72 eV, hole barrier 4.18 eV, dipole +1.27 eV and work of separation 1.26 J/m² (its joined cell's furthest atom, of O, moved 0.89 Å)"], "bonding": "shortest distance across 2.10 Å (Lu–O, the film's atom first); contacts within 1.17 times their covalent radii and 0.7 Å of both atoms' shortest: Lu–O 4.9 per nm² at 2.10–2.27 Å, Rh–O 2.5 per nm² at 2.16–2.18 Å, Rh–La 3.7 per nm² at 2.55–3.04 Å", "structure": {"cell_A": [[7.592, 0.0, 0.0], [0.0, 10.736, 0.0], [0.0, 0.0, 46.08]], "symbols": "O O La Hf O O La La Hf Hf O O O O O O O O O O La La Hf Hf O O O O La La Hf Hf O O O O O O O O O O La La Hf Hf O O O O La La Hf Hf O O O O O O O O O O La La Hf Hf O O O O La La Hf Hf O O O O O O O O O O La La Hf Hf O O O O La La Hf Hf O O O O O O O O La Hf O O Rh Lu Lu Rh Rh Rh Rh Lu Lu Rh Rh Rh Rh Lu Lu Rh Rh Rh Rh Lu Lu Rh Rh Rh Rh Lu Lu Rh Rh Rh Rh Lu Lu Rh Rh Rh Rh Lu Lu Rh Rh Rh Rh Lu Lu Rh Rh Rh Rh Lu Lu Rh Rh Rh Rh Lu Lu Rh Rh Rh", "substrate_atoms": 110, "positions_from_the_learned_potential_A": [[5.9, 8.11, 6.62], [1.69, 8.11, 6.61], [3.79, 9.57, 6.82], [7.59, 9.23, 6.96], [1.48, 0.01, 7.18], [6.12, 0.01, 7.17], [1.92, 6.7, 8.59], [5.67, 6.7, 8.59], [1.8, 1.2, 8.78], [5.79, 1.2, 8.78], [3.79, 8.3, 8.64], [0.0, 5.51, 8.72], [0.0, 2.12, 8.71], [3.8, 0.72, 8.45], [0.0, 8.55, 8.77], [3.8, 5.18, 8.7], [1.58, 10.7, 10.28], [2.26, 2.7, 10.14], [5.34, 2.7, 10.14], [6.01, 10.7, 10.28], [7.59, 4.04, 10.44], [3.8, 9.26, 10.68], [7.59, 9.32, 10.67], [3.79, 4.1, 10.47], [6.01, 8.07, 10.95], [5.35, 5.36, 10.97], [2.24, 5.36, 10.96], [1.58, 8.07, 10.95], [5.69, 1.34, 12.49], [1.9, 1.34, 12.49], [5.69, 6.71, 12.49], [1.9, 6.71, 12.49], [7.59, 2.68, 12.49], [3.8, 10.74, 12.49], [3.8, 7.57, 12.49], [0.0, 5.85, 12.49], [3.8, 3.16, 12.49], [0.0, 10.26, 12.49], [5.35, 5.37, 14.05], [6.03, 8.05, 14.05], [1.56, 8.05, 14.05], [2.24, 5.37, 14.05], [3.8, 9.39, 14.39], [0.0, 4.03, 14.39], [3.8, 4.03, 14.39], [0.0, 9.39, 14.39], [2.24, 2.68, 14.73], [1.56, 10.74, 14.73], [6.03, 10.74, 14.73], [5.35, 2.68, 14.73], [1.9, 6.71, 16.28], [5.69, 6.71, 16.28], [1.9, 1.34, 16.28], [5.69, 1.34, 16.28], [3.8, 8.05, 16.28], [0.0, 5.37, 16.28], [0.0, 2.2, 16.28], [3.8, 0.48, 16.28], [0.0, 8.53, 16.28], [3.8, 4.89, 16.28], [1.56, 0.0, 17.84], [2.24, 2.68, 17.84], [5.35, 2.68, 17.84], [6.03, 0.0, 17.84], [0.0, 4.03, 18.18], [3.8, 9.39, 18.18], [0.0, 9.39, 18.18], [3.8, 4.03, 18.18], [6.03, 8.05, 18.52], [5.35, 5.37, 18.52], [2.24, 5.37, 18.52], [1.56, 8.05, 18.52], [5.66, 1.4, 20.04], [1.92, 1.39, 20.03], [5.71, 6.67, 20.07], [1.89, 6.68, 20.05], [7.59, 2.7, 20.11], [3.79, 10.72, 20.11], [3.79, 7.55, 20.08], [7.59, 5.84, 20.06], [3.79, 3.17, 20.1], [0.06, 10.3, 20.1], [5.34, 5.37, 21.62], [6.07, 8.13, 21.47], [1.58, 8.06, 21.63], [2.22, 5.36, 21.59], [3.92, 9.18, 21.91], [7.54, 4.1, 22.09], [3.79, 4.11, 22.07], [0.0, 9.34, 21.92], [2.21, 2.71, 22.36], [1.59, 10.67, 22.49], [5.99, 10.73, 22.29], [5.35, 2.73, 22.37], [1.92, 6.72, 23.78], [5.54, 6.37, 24.41], [1.84, 1.36, 23.77], [5.75, 1.29, 23.75], [3.95, 8.18, 23.96], [0.01, 5.49, 23.85], [7.58, 2.17, 23.92], [3.79, 0.94, 24.19], [7.55, 8.55, 23.86], [3.69, 5.03, 23.88], [1.54, 0.31, 25.68], [6.1, 10.56, 25.2], [3.76, 9.7, 25.81], [0.21, 9.47, 25.58], [7.07, 8.27, 26.99], [1.82, 8.11, 25.87], [5.93, 6.84, 39.47], [0.83, 6.84, 38.3], [6.35, 4.15, 38.43], [3.73, 5.5, 38.2], [3.73, 8.18, 38.2], [1.73, 4.15, 37.27], [5.59, 6.84, 37.0], [4.62, 4.16, 35.8], [2.79, 6.84, 35.81], [7.5, 8.2, 35.82], [7.5, 5.48, 35.82], [5.65, 6.84, 34.51], [1.85, 4.16, 34.63], [0.86, 6.85, 33.28], [6.6, 4.16, 33.28], [3.73, 5.5, 33.27], [3.73, 8.19, 33.27], [1.87, 4.17, 31.97], [5.58, 6.84, 31.98], [4.63, 4.15, 30.73], [2.7, 6.77, 30.67], [7.52, 8.15, 30.78], [7.55, 5.5, 30.74], [5.62, 6.67, 29.51], [1.72, 4.12, 29.27], [1.22, 7.15, 27.72], [6.56, 4.18, 28.15], [3.74, 5.41, 28.27], [3.77, 8.17, 28.46], [5.62, 6.69, 26.94], [5.93, 1.47, 39.47], [0.83, 1.47, 38.3], [6.35, 9.52, 38.43], [3.73, 0.13, 38.2], [3.73, 2.81, 38.2], [1.73, 9.52, 37.27], [5.59, 1.47, 37.0], [4.62, 9.53, 35.8], [2.79, 1.47, 35.81], [7.5, 2.83, 35.82], [7.5, 0.12, 35.82], [5.65, 1.47, 34.51], [1.85, 9.53, 34.63], [0.86, 1.48, 33.28], [6.6, 9.53, 33.28], [3.73, 0.13, 33.27], [3.73, 2.82, 33.27], [1.79, 9.52, 32.02], [5.56, 1.44, 31.95], [4.49, 9.49, 30.91], [2.72, 1.53, 30.67], [7.53, 2.84, 30.8], [7.54, 0.19, 30.8], [5.75, 1.71, 29.4], [1.79, 9.58, 29.37], [1.14, 1.25, 27.78], [6.47, 9.51, 28.6], [3.85, 0.12, 28.45], [3.71, 2.79, 28.31], [6.03, 0.96, 27.01]], "relaxed_positions_A": [[5.9, 8.11, 6.62], [1.69, 8.11, 6.61], [3.79, 9.57, 6.82], [7.59, 9.23, 6.96], [1.48, 0.01, 7.18], [6.12, 0.01, 7.17], [1.92, 6.7, 8.59], [5.67, 6.7, 8.59], [1.8, 1.2, 8.78], [5.79, 1.2, 8.78], [3.79, 8.3, 8.64], [0.0, 5.51, 8.72], [0.0, 2.12, 8.71], [3.8, 0.72, 8.45], [0.0, 8.55, 8.77], [3.8, 5.18, 8.7], [1.58, 10.7, 10.28], [2.26, 2.7, 10.14], [5.34, 2.7, 10.14], [6.01, 10.7, 10.28], [7.59, 4.04, 10.44], [3.8, 9.26, 10.68], [7.59, 9.32, 10.67], [3.79, 4.1, 10.47], [6.01, 8.07, 10.95], [5.35, 5.36, 10.97], [2.24, 5.36, 10.96], [1.58, 8.07, 10.95], [5.69, 1.34, 12.49], [1.9, 1.34, 12.49], [5.69, 6.71, 12.49], [1.9, 6.71, 12.49], [7.59, 2.68, 12.49], [3.8, 10.74, 12.49], [3.8, 7.57, 12.49], [0.0, 5.85, 12.49], [3.8, 3.16, 12.49], [0.0, 10.26, 12.49], [5.35, 5.37, 14.05], [6.03, 8.05, 14.05], [1.56, 8.05, 14.05], [2.24, 5.37, 14.05], [3.8, 9.39, 14.39], [0.0, 4.03, 14.39], [3.8, 4.03, 14.39], [0.0, 9.39, 14.39], [2.24, 2.68, 14.73], [1.56, 10.74, 14.73], [6.03, 10.74, 14.73], [5.35, 2.68, 14.73], [1.9, 6.71, 16.28], [5.69, 6.71, 16.28], [1.9, 1.34, 16.28], [5.69, 1.34, 16.28], [3.8, 8.05, 16.28], [0.0, 5.37, 16.28], [0.0, 2.2, 16.28], [3.8, 0.48, 16.28], [0.0, 8.53, 16.28], [3.8, 4.89, 16.28], [1.56, 0.0, 17.84], [2.24, 2.68, 17.84], [5.35, 2.68, 17.84], [6.03, 0.0, 17.84], [0.0, 4.03, 18.18], [3.8, 9.39, 18.18], [0.0, 9.39, 18.18], [3.8, 4.03, 18.18], [6.03, 8.05, 18.52], [5.35, 5.37, 18.52], [2.24, 5.37, 18.52], [1.56, 8.05, 18.52], [5.67, 1.4, 20.07], [1.92, 1.39, 20.05], [5.7, 6.67, 20.08], [1.89, 6.69, 20.06], [7.59, 2.7, 20.11], [3.79, 10.72, 20.11], [3.79, 7.55, 20.08], [7.59, 5.85, 20.05], [3.8, 3.16, 20.1], [0.06, 10.29, 20.09], [5.35, 5.35, 21.62], [6.07, 8.13, 21.48], [1.58, 8.05, 21.64], [2.22, 5.35, 21.6], [3.92, 9.2, 21.94], [7.55, 4.08, 22.11], [3.79, 4.11, 22.07], [0.01, 9.33, 21.92], [2.22, 2.7, 22.34], [1.58, 10.69, 22.44], [6.02, 10.74, 22.3], [5.34, 2.71, 22.39], [1.92, 6.7, 23.83], [5.55, 6.36, 24.43], [1.86, 1.35, 23.75], [5.76, 1.28, 23.78], [3.94, 8.16, 23.97], [0.02, 5.47, 23.87], [7.59, 2.14, 23.92], [3.79, 0.8, 24.1], [7.56, 8.55, 23.86], [3.7, 5.02, 23.88], [1.55, 0.32, 25.66], [6.08, 10.52, 25.19], [3.75, 9.67, 25.82], [0.22, 9.48, 25.56], [7.03, 8.33, 26.99], [1.78, 8.1, 25.89], [5.88, 6.88, 39.41], [0.78, 6.88, 38.25], [6.3, 4.19, 38.38], [3.68, 5.54, 38.15], [3.68, 8.21, 38.15], [1.68, 4.19, 37.22], [5.54, 6.88, 36.95], [4.57, 4.19, 35.75], [2.74, 6.88, 35.76], [7.45, 8.23, 35.77], [7.45, 5.52, 35.77], [5.6, 6.88, 34.46], [1.8, 4.19, 34.58], [0.81, 6.88, 33.22], [6.55, 4.2, 33.22], [3.68, 5.54, 33.22], [3.68, 8.22, 33.22], [1.84, 4.19, 31.93], [5.52, 6.86, 31.93], [4.58, 4.2, 30.66], [2.67, 6.81, 30.63], [7.46, 8.2, 30.74], [7.53, 5.55, 30.74], [5.61, 6.71, 29.49], [1.66, 4.14, 29.25], [1.16, 7.21, 27.74], [6.57, 4.2, 28.13], [3.7, 5.45, 28.26], [3.75, 8.19, 28.48], [5.6, 6.72, 26.95], [5.88, 1.51, 39.41], [0.78, 1.51, 38.25], [6.3, 9.56, 38.38], [3.68, 0.17, 38.15], [3.68, 2.84, 38.15], [1.68, 9.56, 37.22], [5.54, 1.51, 36.95], [4.57, 9.56, 35.75], [2.74, 1.51, 35.76], [7.45, 2.87, 35.77], [7.45, 0.15, 35.77], [5.6, 1.51, 34.46], [1.8, 9.56, 34.58], [0.81, 1.52, 33.22], [6.55, 9.56, 33.22], [3.68, 0.17, 33.22], [3.68, 2.85, 33.22], [1.74, 9.57, 31.99], [5.52, 1.51, 31.92], [4.44, 9.55, 30.85], [2.68, 1.57, 30.61], [7.49, 2.9, 30.8], [7.47, 0.24, 30.78], [5.69, 1.78, 29.4], [1.73, 9.63, 29.36], [1.15, 1.25, 27.69], [6.46, 9.6, 28.56], [3.82, 0.19, 28.44], [3.67, 2.85, 28.25], [6.07, 0.99, 27.0]], "largest_force_eV_per_A": 0.018}, "notes_on_the_results": {"known_limit": "An outer plane is only partly filled on La₂Hf₂O₇(110) (which keeps O₂ of a plane of O₄). Such a face's bare levels may be far from a real surface's, and so may the line-up where the crystals hardly bond. Against measurements of liquid metals on crystals with a gap, this method's works of separation did worse than predicting no change. They are those of ideal, clean faces, and can be many times the measured ones, above all on diamond, SiC and nitrides. Where our DFT code holds a lanthanide's 4f shell in the core, it uses pslibrary's PAW files with an added f projector. That projector was set by agreement with VASP, so a repeat in VASP isn't wholly independent. Our DFT code often warns that a k-mesh, which is shifted off Γ, lacks the crystal's symmetry. For 107 bulk crystals with that warning, the HSE06 gaps were within 0.1 eV of VASP's. Its effect on the slabs is untested.", "warnings": ["The joined cell has rearranged, moving an atom of O in La₂Hf₂O₇ by 1.4 Å, and another search could end elsewhere."]}, "run_times": ["structure search with the learned potential PET-MAD and D3 (170 atoms): 555 s on 16 vCPUs (AMD EPYC).", "r²SCAN+rVV10 potentials and edges of a bulk crystal in our DFT code (22 atoms): 9 s on 16 vCPUs (AMD EPYC).", "HSE06 band edges of a bulk crystal in our DFT code (22 atoms): 20 s on 60 vCPUs (AMD EPYC).", "r²SCAN+rVV10 relaxation of a slab in our DFT code, 11 runs (60 to 170 atoms): 257 to 11,116 s each on 16 vCPUs (AMD EPYC, Intel Xeon).", "r²SCAN+rVV10 single point of a slab in our DFT code, 3 runs (170 atoms): 1,272 to 2,323 s each on 60 vCPUs (AMD EPYC, Intel Xeon).", "r²SCAN+rVV10 relaxation of a slab in our DFT code (110 atoms): 73 s on 16 vCPUs (AMD EPYC).", "r²SCAN+rVV10 single point of a slab in our DFT code (110 atoms): 277 s on 16 vCPUs (AMD EPYC).", "r²SCAN+rVV10 single point of a slab in our DFT code, 3 runs (60 atoms): 254 to 302 s each on 16 vCPUs (Intel Xeon)."]}